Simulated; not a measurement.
{"series": "The (118)[1-10] symmetric tilt boundary in C11b crystals", "what_changes": "the crystal", "about": "These values are gathered from the members' own records, and the series may have further members that aren't given here. A pair of members is compared in the methods that have both. The methods disagree on it if two put it in opposite orders, each by more than any stated margin, and it's otherwise too close to tell if one is within that margin. Signs are counted likewise. A percentage is null where the mean size is within the margin. Agreement between methods doesn't show that they're right.", "quantities": [{"quantity": "the boundary's energy, in J/m²", "methods_and_checks": ["DFT at 0 K in the DFT code, on the lowest form that a search with potentials found, but for any that was set aside. r²SCAN relaxed it, and PBEsol and RPBE are single points, scaled to their own bulk volumes. The boundary has the crystal's own composition. The parted faces keep the boundary's repeat, with no larger reconstruction, and may keep part of the boundary. A larger repeat or a further search may find a weaker cut. Our energies of conducting compounds' boundaries have no lab check, as we found no usable measurement."], "members": [{"member": "MoSi2", "r²SCAN": 2.229, "PBEsol": 2.172, "RPBE": 1.97}, {"member": "WSi2", "r²SCAN": 2.327, "PBEsol": 2.252, "RPBE": 2.04}], "agreement": {"margin": 0.02, "all methods": {"on_each_member's_sign": {"agree": 2, "disagree": 0}, "on_each_pair's_order": {"agree": 1, "disagree": 0}}, "PBEsol against r²SCAN": {"on_each_member's_sign": {"agree": 2, "disagree": 0}, "on_each_pair's_order": {"agree": 1, "disagree": 0}, "mean_difference": -0.066, "mean_absolute_difference_as_percent_of_the_mean_size": 2.9, "mean_absolute_difference_in_changes_between_members_as_percent_of_their_mean_size": 18.4}, "RPBE against r²SCAN": {"on_each_member's_sign": {"agree": 2, "disagree": 0}, "on_each_pair's_order": {"agree": 1, "disagree": 0}, "mean_difference": -0.273, "mean_absolute_difference_as_percent_of_the_mean_size": 12.0, "mean_absolute_difference_in_changes_between_members_as_percent_of_their_mean_size": 28.6}}}, {"quantity": "the work of separation, in J/m²", "methods_and_checks": ["DFT at 0 K in the DFT code, on the lowest form that a search with potentials found, but for any that was set aside. r²SCAN relaxed it, and PBEsol and RPBE are single points, scaled to their own bulk volumes. The boundary has the crystal's own composition. The parted faces keep the boundary's repeat, with no larger reconstruction, and may keep part of the boundary. A larger repeat or a further search may find a weaker cut. Our energies of conducting compounds' boundaries have no lab check, as we found no usable measurement."], "members": [{"member": "MoSi2", "r²SCAN": 3.04, "PBEsol": 3.47, "RPBE": 2.61}, {"member": "WSi2", "r²SCAN": 3.17, "PBEsol": 3.52, "RPBE": 2.7}], "agreement": {"margin": 0.04, "all methods": {"on_each_member's_sign": {"agree": 2, "disagree": 0}, "on_each_pair's_order": {"agree": 1, "disagree": 0}}, "PBEsol against r²SCAN": {"on_each_member's_sign": {"agree": 2, "disagree": 0}, "on_each_pair's_order": {"agree": 1, "disagree": 0}, "mean_difference": 0.39, "mean_absolute_difference_as_percent_of_the_mean_size": 12.6, "mean_absolute_difference_in_changes_between_members_as_percent_of_their_mean_size": 61.5}, "RPBE against r²SCAN": {"on_each_member's_sign": {"agree": 2, "disagree": 0}, "on_each_pair's_order": {"agree": 1, "disagree": 0}, "mean_difference": -0.45, "mean_absolute_difference_as_percent_of_the_mean_size": 14.5, "mean_absolute_difference_in_changes_between_members_as_percent_of_their_mean_size": 30.8}}}, {"quantity": "the excess volume, in Å³/Å²", "methods_and_checks": ["DFT at 0 K in the DFT code, on the lowest form that a search with potentials found, but for any that was set aside. r²SCAN relaxed it, and PBEsol and RPBE are single points, scaled to their own bulk volumes. The boundary has the crystal's own composition. The parted faces keep the boundary's repeat, with no larger reconstruction, and may keep part of the boundary. A larger repeat or a further search may find a weaker cut. Our energies of conducting compounds' boundaries have no lab check, as we found no usable measurement."], "members": [{"member": "MoSi2", "r²SCAN": 0.3}, {"member": "WSi2", "r²SCAN": 0.34}]}]}